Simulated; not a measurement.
{"material": "Pm-3m YMg(111) on Aea2 Si₂CN₄(100)", "family": "metals on semiconductors and insulators", "design": {"substrate": "Si2CN4", "film": "YMg", "fit": 1}, "method": "One abrupt interface between two stoichiometric slabs in vacuum, at 0 K, with the film strained to the substrate. Indices are on the axes of each space group's standard setting. Each crystal was relaxed beforehand in r²SCAN+rVV10 in VASP. The learned potential PET-MAD ranked its faces and endings, and with D3 chose the arrangement, and but for magnetic metals and some other magnets set the film's thinning and inner displacements and each slab's far face, which DFT holds as they are. r²SCAN+rVV10 in our DFT code (PAW, 480 eV, dipole correction) relaxed up to 6 Å on each side of the interface, and the same atoms of each slab alone, for up to three pairs of endings. The values are those of the pair with the highest work of separation less the cost of its two cuts, which is the potential's less what the bare slabs gain in DFT. Band edges are those of the unstrained bulk crystals in HSE06, plus any spin–orbit shift from r²SCAN in VASP, lined up by the atoms' potentials in each slab's middle, and followed to the interface along any field there.", "check_against_measurements": {"summary": "The barriers were compared with published measurements on 249 pairs, whatever face was measured and with a pair's two barriers related by its measured gap, and were 0.45 eV off for electrons and 0.53 for holes (root mean square), with the largest misses on wide gaps. Their differences between two substrates under one metal beat predicting none, though for electrons only narrowly without the gaps of over 5 eV, but those between two metals on one substrate didn't: they were 0.44 eV off against 0.38, though 70% of those measured at 0.2 eV or more had the right sign. The works were compared with those of 62 pairs, mostly from liquid drops on ceramics or glass and then raised by 28% (the median by which the solid metals' calculated surface energies exceed their liquids' measured surface tensions), and were 0.76 J/m² too high on average, most of all on nitrides, SiC and diamond, and their differences were worse than predicting none (1.04 against 0.54 J/m²). The dipole is unchecked. Where two metals' barriers were calculated to differ by 0.65 eV or more, the measured difference was typically a third of that, so a ranking of metals is the calculation's, and may not hold in real contacts. The 25 electron barriers that were calculated at 0.6 eV or less, with 1.5 eV or more for holes, were 0.5 eV too low on average. About a fifth of the library was added after this comparison: most of its magnets, ordered alloys and semimetals, every crystal of over 24 atoms, and those with Pr, Nd or a noble gas. Eleven electron barriers with those metals, seven of them Cr's, were then 0.77 eV off, or 0.43 without Cr on BN, which was 2.2 eV too low. Three more were stopped unfinished.", "properties": {"electron barrier": {"bar": "missed, with an error in a change of substrate of 0.63 eV, against a bar of 0.40 and 1.31 for predicting no change", "least_change_taken_as_resolved": "0.65 eV"}, "hole barrier": {"bar": "missed, with an error in a change of substrate of 0.80 eV, against a bar of 0.40 and 1.71 for predicting no change", "least_change_taken_as_resolved": "0.8 eV"}}, "failed": {"a barrier's change between two metals on one substrate": "an error of 0.44 eV, against a bar of 0.40 and 0.38 for predicting no change", "work of separation": "an error in a change of 1.04 J/m², against a bar of 0.45 and 0.54 for predicting no change"}}, "known_limit": "Against measurements of liquid metals on crystals with a gap, this method's works of separation did worse than predicting no change. They are those of ideal, clean faces, and can be many times the measured ones, above all on diamond, SiC and nitrides. Our DFT code often warns that a k-mesh, which is shifted off Γ, lacks the crystal's symmetry. For 107 bulk crystals with that warning, the HSE06 gaps were within 0.1 eV of VASP's. Its effect on the slabs is untested.", "warnings": ["Nothing tests how far the two crystals would react in time, or whether this interface could be grown. Other faces, endings or oxygen contents can give very different values."], "caution": "Some of these results are doubtful; see the notes after them.", "substrate": {"formula": "Si2CN4", "space_group": "Aea2", "lattice_lengths_A": [5.447, 13.937, 4.835], "face": "(100)", "cells_in_the_ending": 1, "outer_planes_before_relaxing": "SiN, CN₂ at 0.7 Å, SiN at 1.3 Å, SiN at 2.8 Å", "on_the_relaxed_bare_face": "each element's outermost atom lies at a depth of 0.0 Å for N, 0.4 Å for C and 0.5 Å for Si", "hse06_gap_eV": 5.77, "r2scan_rvv10_gap_without_spin_orbit_coupling_eV": 4.9, "spin_orbit_coupling_included": false, "bare_ionisation_energy_eV": 7.69, "bare_electron_affinity_eV": 1.92}, "film": {"formula": "YMg", "space_group": "Pm-3m", "lattice_lengths_A": [3.802, 3.802, 3.802], "face": "(111)", "cells_in_the_ending": 1, "outer_planes_before_relaxing": "Y, Mg at 1.1 Å, Y at 2.2 Å", "on_the_relaxed_bare_face": "each element's outermost atom lies at a depth of 0.0 Å for Y and 0.8 Å for Mg", "note": "The lattice lengths are the unstrained crystal's, and the bare levels the strained film's.", "bare_work_function_eV": 2.88}, "fit": "5 cells of YMg(111) on 4 of Si₂CN₄(100), with [1-21] along [001], in 134.8 Å² and 256 atoms; the film is strained by +3.8% and +3.7% in the plane and −0.9% along its normal", "values": {"electron_barrier_eV": 2.27, "hole_barrier_eV": 3.5, "work_of_separation_J_per_m2": 2.14, "shortest_distance_across_A": 2.17, "interface_dipole_eV": -1.31}, "standard_errors": {}, "definitions": {"electron_barrier_eV": "The substrate's conduction edge less the Fermi level.", "hole_barrier_eV": "The Fermi level less the substrate's valence edge.", "work_of_separation_J_per_m2": "The energy to part the interface into two relaxed slabs, with the film still strained.", "shortest_distance_across_A": "The shortest distance between an atom of the substrate and one of the film.", "interface_dipole_eV": "How far joining raises the film's levels against the substrate's, from where a common vacuum level puts them."}, "search": ["the learned potential PET-MAD, with D3's dispersion, relaxed 32 placings of 2 pairs of endings, and has a work of separation of 2.11 J/m² for this one", "Si₂CN₄ ends, before relaxing and in one cell of its face, in SiN, CN₂ at 0.7 Å, SiN at 1.3 Å, SiN at 2.8 Å", "YMg ends, before relaxing and in one cell of its face, in Y, Mg at 1.1 Å, Y at 2.2 Å"], "other_endings": ["in the same DFT with YMg ending in Mg, Y at 1.1 Å, Mg at 2.2 Å, which ranks 0.31 J/m² behind: electron barrier 2.23 eV, hole barrier 3.54 eV, dipole −0.81 eV and work of separation 1.83 J/m², with a bare work function of 3.35 eV for YMg and Mg–N nearest across (its joined cell's furthest atom, of Mg, moved 1.71 Å; less sure, for a rearranged joined cell)"], "bonding": "shortest distance across 2.17 Å (Mg–N, the film's atom first); contacts within 1.17 times their covalent radii and 0.7 Å of both atoms' shortest: Mg–N 1.5 per nm² at 2.17–2.18 Å, Y–N 8.9 per nm² at 2.20–2.65 Å, Mg–Si 1.5 per nm² at 2.69–2.70 Å, Y–Si 3.0 per nm² at 2.82–3.34 Å, Y–C 1.5 per nm² at 2.99–3.04 Å", "structure": {"cell_A": [[9.67, 0.0, 0.0], [4.835, 13.937, 0.0], [0.0, 0.0, 44.8]], "symbols": "N Si N C N Si N N Si N C N Si N N Si N C N Si N N Si N C N Si N N Si N C N Si N N Si N C N Si N N Si N C N Si N N Si N C N Si N N Si N C N Si N N Si N C N Si N N Si N C N Si N N Si N C N Si N N Si N C N Si N N Si N C N Si N N Si N C N Si N N Si N C N Si N N Si N C N Si N N Si N C N Si N N Si N C N Si N N Si N C N Si N N Si N C N Si N N Si N C N Si N N Si N C N Si N N Si N C N Si N N Si N C N Si N N Si N C N Si N N Si N C N Si N N Si N C N Si N Mg Y Mg Y Mg Y Mg Y Mg Y Mg Y Mg Y Mg Y Mg Y Mg Y Mg Y Mg Y Mg Y Mg Y Mg Y Mg Y Mg Y Mg Y Mg Y Mg Y Mg Y Mg Y Mg Y Mg Y Mg Y Mg Y Mg Y Mg Y Mg Y Mg Y", "substrate_atoms": 196, "positions_from_the_learned_potential_A": [[4.1, 2.68, 7.13], [2.61, 2.33, 7.63], [1.89, 0.84, 7.56], [6.97, 13.57, 7.59], [4.68, 5.42, 7.62], [4.81, 3.79, 8.15], [1.66, 3.5, 8.43], [4.1, 3.74, 9.77], [2.42, 4.1, 9.89], [2.15, 5.76, 10.07], [9.45, 13.9, 10.37], [4.61, 1.13, 10.65], [4.84, 2.79, 10.99], [1.67, 3.19, 11.15], [4.1, 3.17, 12.5], [2.42, 2.82, 12.66], [2.14, 1.2, 13.04], [2.18, 0.0, 13.18], [4.56, 5.77, 13.33], [4.84, 4.15, 13.71], [1.68, 3.8, 13.86], [4.1, 3.8, 15.23], [2.42, 4.15, 15.38], [2.14, 5.77, 15.77], [4.59, 0.0, 15.91], [4.56, 1.2, 16.05], [4.84, 2.82, 16.43], [1.68, 3.17, 16.59], [4.1, 3.17, 17.95], [2.42, 2.82, 18.11], [2.14, 1.2, 18.49], [2.18, 0.0, 18.63], [4.56, 5.77, 18.77], [4.84, 4.15, 19.16], [1.68, 3.8, 19.31], [4.13, 3.76, 20.7], [2.46, 4.08, 20.81], [2.14, 5.66, 21.37], [9.45, 13.81, 21.24], [4.76, 1.06, 21.14], [4.88, 2.64, 21.77], [1.77, 2.95, 21.89], [4.14, 2.6, 23.36], [2.42, 2.54, 23.42], [1.91, 0.88, 23.74], [6.97, 13.73, 24.21], [5.33, 6.14, 24.03], [4.97, 2.47, 24.98], [1.76, 3.6, 24.57], [6.52, 9.65, 7.13], [5.03, 9.3, 7.63], [4.3, 7.8, 7.56], [4.55, 6.6, 7.59], [7.1, 12.39, 7.62], [7.23, 10.76, 8.15], [4.08, 10.46, 8.43], [6.52, 10.71, 9.77], [4.84, 11.07, 9.89], [4.56, 12.73, 10.07], [7.04, 6.93, 10.37], [7.02, 8.1, 10.65], [7.26, 9.76, 10.99], [4.09, 10.16, 11.15], [6.52, 10.14, 12.5], [4.84, 9.78, 12.66], [4.56, 8.16, 13.04], [4.59, 6.97, 13.18], [6.98, 12.74, 13.33], [7.26, 11.12, 13.71], [4.1, 10.77, 13.86], [6.52, 10.77, 15.23], [4.84, 11.12, 15.38], [4.56, 12.74, 15.77], [7.01, 6.97, 15.91], [6.98, 8.16, 16.05], [7.26, 9.78, 16.43], [4.1, 10.14, 16.59], [6.52, 10.14, 17.95], [4.84, 9.78, 18.11], [4.56, 8.16, 18.49], [4.59, 6.97, 18.63], [6.98, 12.74, 18.77], [7.26, 11.12, 19.16], [4.1, 10.77, 19.31], [6.51, 10.73, 20.69], [4.83, 11.08, 20.82], [4.57, 12.68, 21.33], [6.97, 6.92, 21.45], [6.85, 8.1, 21.65], [7.19, 9.74, 21.92], [4.06, 10.1, 22.01], [6.44, 10.18, 23.45], [4.74, 9.96, 23.56], [4.35, 8.37, 24.2], [4.86, 7.24, 24.07], [7.22, 12.64, 24.74], [7.14, 10.71, 24.95], [3.95, 10.95, 24.74], [8.94, 2.68, 7.13], [7.45, 2.33, 7.63], [6.72, 0.84, 7.56], [11.8, 13.57, 7.59], [9.52, 5.42, 7.62], [9.65, 3.79, 8.15], [6.5, 3.5, 8.43], [8.93, 3.74, 9.77], [7.25, 4.1, 9.89], [6.98, 5.76, 10.07], [14.29, 13.9, 10.37], [9.44, 1.13, 10.65], [9.67, 2.79, 10.99], [6.51, 3.19, 11.15], [8.93, 3.17, 12.5], [7.26, 2.82, 12.66], [6.98, 1.2, 13.04], [7.01, 0.0, 13.18], [9.4, 5.77, 13.33], [9.68, 4.15, 13.71], [6.52, 3.8, 13.86], [8.93, 3.8, 15.23], [7.26, 4.15, 15.38], [6.98, 5.77, 15.77], [9.43, 0.0, 15.91], [9.4, 1.2, 16.05], [9.68, 2.82, 16.43], [6.52, 3.17, 16.59], [8.93, 3.17, 17.95], [7.26, 2.82, 18.11], [6.98, 1.2, 18.49], [7.01, 0.0, 18.63], [9.4, 5.77, 18.77], [9.68, 4.15, 19.16], [6.52, 3.8, 19.31], [8.96, 3.81, 20.67], [7.28, 4.14, 20.8], [7.02, 5.72, 21.32], [14.29, 13.88, 21.24], [9.42, 1.15, 21.18], [9.75, 2.71, 21.72], [6.55, 3.04, 21.93], [9.03, 2.99, 23.28], [7.42, 2.51, 23.26], [7.57, 0.79, 23.45], [11.81, 13.68, 23.53], [9.08, 5.54, 24.34], [9.75, 3.85, 24.62], [6.67, 2.92, 24.72], [11.35, 9.65, 7.13], [9.86, 9.3, 7.63], [9.14, 7.8, 7.56], [9.38, 6.6, 7.59], [11.94, 12.39, 7.62], [12.07, 10.76, 8.15], [8.92, 10.46, 8.43], [11.35, 10.71, 9.77], [9.67, 11.07, 9.89], [9.4, 12.73, 10.07], [11.87, 6.93, 10.37], [11.86, 8.1, 10.65], [12.09, 9.76, 10.99], [8.92, 10.16, 11.15], [11.35, 10.14, 12.5], [9.68, 9.78, 12.66], [9.4, 8.16, 13.04], [9.43, 6.97, 13.18], [11.81, 12.74, 13.33], [12.09, 11.12, 13.71], [8.93, 10.77, 13.86], [11.35, 10.77, 15.23], [9.68, 11.12, 15.38], [9.4, 12.74, 15.77], [11.85, 6.97, 15.91], [11.81, 8.16, 16.05], [12.09, 9.78, 16.43], [8.93, 10.14, 16.59], [11.35, 10.14, 17.95], [9.68, 9.78, 18.11], [9.4, 8.16, 18.49], [9.43, 6.97, 18.63], [11.81, 12.74, 18.77], [12.09, 11.12, 19.16], [8.93, 10.77, 19.31], [11.33, 10.73, 20.7], [9.64, 11.03, 20.85], [9.27, 12.62, 21.38], [11.86, 6.86, 21.39], [11.85, 8.06, 21.43], [12.07, 9.68, 21.86], [8.9, 9.99, 22.04], [11.32, 9.89, 23.46], [9.61, 9.58, 23.55], [9.44, 7.88, 23.78], [9.33, 6.72, 24.04], [11.29, 12.58, 23.63], [11.93, 11.17, 24.52], [8.87, 10.43, 24.86], [11.15, 12.26, 37.67], [4.7, 1.11, 36.63], [7.92, 12.26, 35.93], [11.14, 12.26, 34.66], [4.69, 1.12, 33.5], [7.91, 12.27, 32.51], [11.13, 12.27, 31.42], [4.64, 1.09, 30.36], [8.13, 12.3, 28.82], [11.44, 12.25, 28.1], [4.61, 1.12, 27.27], [9.49, 12.66, 25.17], [1.48, 1.11, 37.67], [9.53, 3.9, 36.63], [7.92, 1.11, 35.93], [1.47, 1.11, 34.66], [9.53, 3.91, 33.5], [7.91, 1.12, 32.51], [1.46, 1.12, 31.42], [9.47, 3.94, 30.39], [7.86, 1.21, 29.29], [1.31, 1.07, 28.2], [9.34, 3.91, 27.35], [7.68, 1.35, 26.06], [11.15, 6.69, 37.67], [9.53, 9.47, 36.63], [7.92, 6.69, 35.93], [11.14, 6.69, 34.66], [9.53, 9.48, 33.5], [7.91, 6.7, 32.51], [11.13, 6.7, 31.42], [9.53, 9.48, 30.13], [7.81, 6.61, 28.88], [11.13, 6.74, 28.29], [9.57, 9.71, 26.83], [6.9, 5.09, 25.21], [6.31, 3.9, 37.67], [4.7, 6.69, 36.63], [3.09, 3.9, 35.93], [6.3, 3.9, 34.66], [4.69, 6.69, 33.5], [3.07, 3.91, 32.51], [6.3, 3.91, 31.42], [4.66, 6.66, 30.42], [2.9, 3.84, 29.36], [6.08, 3.84, 28.38], [4.79, 6.65, 27.41], [3.04, 4.18, 26.26], [6.31, 9.48, 37.67], [4.7, 12.26, 36.63], [12.76, 9.48, 35.93], [6.3, 9.48, 34.66], [4.69, 12.27, 33.5], [12.74, 9.48, 32.51], [6.3, 9.48, 31.42], [4.81, 12.28, 30.08], [12.9, 9.46, 29.26], [6.38, 9.54, 28.08], [4.86, 12.01, 26.48], [3.17, 9.07, 26.08]], "relaxed_positions_A": [[4.1, 2.68, 7.13], [2.61, 2.33, 7.63], [1.89, 0.84, 7.56], [6.97, 13.57, 7.59], [4.68, 5.42, 7.62], [4.81, 3.79, 8.15], [1.66, 3.5, 8.43], [4.1, 3.74, 9.77], [2.42, 4.1, 9.89], [2.15, 5.76, 10.07], [9.45, 13.9, 10.37], [4.61, 1.13, 10.65], [4.84, 2.79, 10.99], [1.67, 3.19, 11.15], [4.1, 3.17, 12.5], [2.42, 2.82, 12.66], [2.14, 1.2, 13.04], [2.18, 0.0, 13.18], [4.56, 5.77, 13.33], [4.84, 4.15, 13.71], [1.68, 3.8, 13.86], [4.1, 3.8, 15.23], [2.42, 4.15, 15.38], [2.14, 5.77, 15.77], [4.59, 0.0, 15.91], [4.56, 1.2, 16.05], [4.84, 2.82, 16.43], [1.68, 3.17, 16.59], [4.1, 3.17, 17.95], [2.42, 2.82, 18.11], [2.14, 1.2, 18.49], [2.18, 0.0, 18.63], [4.56, 5.77, 18.77], [4.84, 4.15, 19.16], [1.68, 3.8, 19.31], [4.14, 3.79, 20.7], [2.45, 4.09, 20.83], [2.12, 5.67, 21.37], [9.43, 13.87, 21.23], [4.73, 1.13, 21.23], [4.87, 2.71, 21.86], [1.78, 2.95, 21.91], [4.15, 2.75, 23.44], [2.42, 2.58, 23.48], [1.97, 0.93, 23.82], [7.07, 13.73, 24.13], [5.04, 6.0, 24.27], [5.02, 2.62, 25.11], [1.76, 3.68, 24.58], [6.52, 9.65, 7.13], [5.03, 9.3, 7.63], [4.3, 7.8, 7.56], [4.55, 6.6, 7.59], [7.1, 12.39, 7.62], [7.23, 10.76, 8.15], [4.08, 10.46, 8.43], [6.52, 10.71, 9.77], [4.84, 11.07, 9.89], [4.56, 12.73, 10.07], [7.04, 6.93, 10.37], [7.02, 8.1, 10.65], [7.26, 9.76, 10.99], [4.09, 10.16, 11.15], [6.52, 10.14, 12.5], [4.84, 9.78, 12.66], [4.56, 8.16, 13.04], [4.59, 6.97, 13.18], [6.98, 12.74, 13.33], [7.26, 11.12, 13.71], [4.1, 10.77, 13.86], [6.52, 10.77, 15.23], [4.84, 11.12, 15.38], [4.56, 12.74, 15.77], [7.01, 6.97, 15.91], [6.98, 8.16, 16.05], [7.26, 9.78, 16.43], [4.1, 10.14, 16.59], [6.52, 10.14, 17.95], [4.84, 9.78, 18.11], [4.56, 8.16, 18.49], [4.59, 6.97, 18.63], [6.98, 12.74, 18.77], [7.26, 11.12, 19.16], [4.1, 10.77, 19.31], [6.5, 10.74, 20.68], [4.82, 11.09, 20.83], [4.54, 12.69, 21.3], [6.97, 6.94, 21.41], [6.88, 8.13, 21.57], [7.2, 9.77, 21.93], [4.06, 10.08, 22.0], [6.43, 10.13, 23.44], [4.74, 9.93, 23.56], [4.32, 8.33, 24.14], [4.7, 7.15, 24.18], [7.37, 12.59, 24.47], [7.15, 10.74, 24.94], [3.93, 10.91, 24.71], [8.94, 2.68, 7.13], [7.45, 2.33, 7.63], [6.72, 0.84, 7.56], [11.8, 13.57, 7.59], [9.52, 5.42, 7.62], [9.65, 3.79, 8.15], [6.5, 3.5, 8.43], [8.93, 3.74, 9.77], [7.25, 4.1, 9.89], [6.98, 5.76, 10.07], [14.29, 13.9, 10.37], [9.44, 1.13, 10.65], [9.67, 2.79, 10.99], [6.51, 3.19, 11.15], [8.93, 3.17, 12.5], [7.26, 2.82, 12.66], [6.98, 1.2, 13.04], [7.01, 0.0, 13.18], [9.4, 5.77, 13.33], [9.68, 4.15, 13.71], [6.52, 3.8, 13.86], [8.93, 3.8, 15.23], [7.26, 4.15, 15.38], [6.98, 5.77, 15.77], [9.43, 0.0, 15.91], [9.4, 1.2, 16.05], [9.68, 2.82, 16.43], [6.52, 3.17, 16.59], [8.93, 3.17, 17.95], [7.26, 2.82, 18.11], [6.98, 1.2, 18.49], [7.01, 0.0, 18.63], [9.4, 5.77, 18.77], [9.68, 4.15, 19.16], [6.52, 3.8, 19.31], [8.96, 3.81, 20.67], [7.28, 4.14, 20.82], [6.99, 5.74, 21.29], [14.28, 13.89, 21.22], [9.44, 1.16, 21.13], [9.77, 2.71, 21.74], [6.56, 3.07, 21.96], [9.06, 2.94, 23.29], [7.43, 2.52, 23.31], [7.5, 0.8, 23.49], [11.77, 13.67, 23.53], [9.11, 5.52, 24.12], [9.74, 3.87, 24.65], [6.7, 3.01, 24.74], [11.35, 9.65, 7.13], [9.86, 9.3, 7.63], [9.14, 7.8, 7.56], [9.38, 6.6, 7.59], [11.94, 12.39, 7.62], [12.07, 10.76, 8.15], [8.92, 10.46, 8.43], [11.35, 10.71, 9.77], [9.67, 11.07, 9.89], [9.4, 12.73, 10.07], [11.87, 6.93, 10.37], [11.86, 8.1, 10.65], [12.09, 9.76, 10.99], [8.92, 10.16, 11.15], [11.35, 10.14, 12.5], [9.68, 9.78, 12.66], [9.4, 8.16, 13.04], [9.43, 6.97, 13.18], [11.81, 12.74, 13.33], [12.09, 11.12, 13.71], [8.93, 10.77, 13.86], [11.35, 10.77, 15.23], [9.68, 11.12, 15.38], [9.4, 12.74, 15.77], [11.85, 6.97, 15.91], [11.81, 8.16, 16.05], [12.09, 9.78, 16.43], [8.93, 10.14, 16.59], [11.35, 10.14, 17.95], [9.68, 9.78, 18.11], [9.4, 8.16, 18.49], [9.43, 6.97, 18.63], [11.81, 12.74, 18.77], [12.09, 11.12, 19.16], [8.93, 10.77, 19.31], [11.33, 10.74, 20.69], [9.64, 11.06, 20.85], [9.25, 12.67, 21.24], [11.85, 6.88, 21.36], [11.84, 8.08, 21.36], [12.06, 9.69, 21.86], [8.89, 10.06, 22.05], [11.32, 9.89, 23.44], [9.62, 9.58, 23.55], [9.43, 7.88, 23.66], [9.32, 6.71, 23.89], [11.26, 12.56, 23.56], [11.91, 11.18, 24.54], [8.88, 10.36, 24.88], [11.11, 12.28, 37.61], [4.66, 1.13, 36.58], [7.88, 12.28, 35.87], [11.1, 12.28, 34.6], [4.65, 1.14, 33.44], [7.87, 12.29, 32.45], [11.09, 12.29, 31.36], [4.6, 1.2, 30.34], [8.17, 12.36, 28.85], [11.47, 12.19, 28.09], [4.64, 1.08, 27.29], [9.57, 12.59, 25.33], [1.44, 1.13, 37.61], [9.49, 3.92, 36.58], [7.88, 1.13, 35.87], [1.43, 1.13, 34.6], [9.49, 3.92, 33.44], [7.87, 1.14, 32.45], [1.42, 1.14, 31.36], [9.44, 3.93, 30.34], [7.83, 1.26, 29.27], [1.32, 1.06, 28.13], [9.34, 3.91, 27.31], [7.62, 1.31, 26.09], [11.11, 6.71, 37.61], [9.49, 9.49, 36.58], [7.88, 6.71, 35.87], [11.1, 6.71, 34.6], [9.49, 9.5, 33.44], [7.87, 6.71, 32.45], [11.09, 6.71, 31.36], [9.57, 9.51, 30.06], [7.83, 6.66, 28.87], [11.2, 6.79, 28.22], [9.5, 9.56, 26.8], [7.0, 5.15, 25.3], [6.27, 3.92, 37.61], [4.66, 6.71, 36.58], [3.05, 3.92, 35.87], [6.26, 3.92, 34.6], [4.65, 6.71, 33.44], [3.03, 3.93, 32.45], [6.26, 3.93, 31.36], [4.59, 6.61, 30.41], [2.82, 3.87, 29.11], [5.93, 3.86, 28.27], [4.95, 6.85, 27.46], [3.28, 4.88, 25.61], [6.27, 9.49, 37.61], [4.66, 12.28, 36.58], [12.72, 9.49, 35.87], [6.26, 9.49, 34.6], [4.65, 12.29, 33.44], [12.7, 9.5, 32.45], [6.26, 9.5, 31.36], [4.8, 12.32, 30.05], [12.96, 9.44, 29.28], [6.38, 9.7, 28.02], [4.74, 12.02, 26.41], [3.14, 9.02, 26.11]], "largest_force_eV_per_A": 0.047}, "notes_on_the_results": {"warnings": ["The joined cell has rearranged, moving an atom of Si in Si₂CN₄ by 1.6 Å and an atom of Y in YMg by 1.9 Å, and another search could end elsewhere."]}, "run_times": ["structure search with the learned potential PET-MAD and D3 (256 atoms): 1,116 s on 16 vCPUs (AMD EPYC).", "r²SCAN+rVV10 potentials and edges of a bulk crystal in our DFT code (14 atoms): 5 s on 16 vCPUs (AMD EPYC).", "HSE06 band edges of a bulk crystal in our DFT code (14 atoms): 16 s on 16 vCPUs (AMD EPYC).", "r²SCAN+rVV10 relaxation of a slab in our DFT code, 5 runs (60 to 256 atoms): 59 to 1,277 s each on 16 vCPUs (AMD EPYC, Intel Xeon).", "r²SCAN+rVV10 single point of a slab in our DFT code, 5 runs (60 to 256 atoms): 36 to 706 s each on 16 vCPUs (AMD EPYC, Intel Xeon)."]}